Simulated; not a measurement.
{"material": "F-43m CuCl(100) on I4/mmm BaO₂(001)", "family": "junctions of semiconductors and insulators", "design": {"substrate": "BaO2", "film": "CuCl", "fit": 1}, "method": "One abrupt interface between two stoichiometric slabs in vacuum, at 0 K, with the film strained to the substrate. Indices are on the axes of each space group's standard setting. Each crystal was relaxed beforehand in r²SCAN+rVV10 in VASP. The learned potential PET-MAD ranked its faces and endings, and with D3 chose the arrangement, and but for magnetic metals and some other magnets set the film's thinning and inner displacements and each slab's far face, which DFT holds as they are. r²SCAN+rVV10 in our DFT code (PAW, 480 eV, dipole correction) relaxed up to 6 Å on each side of the interface, and the same atoms of each slab alone, for up to three pairs of endings. The values are those of the pair with the highest work of separation less the cost of its two cuts, which is the potential's less what the bare slabs gain in DFT. Band edges are those of the unstrained bulk crystals in HSE06, plus any spin–orbit shift from r²SCAN in VASP, lined up by the atoms' potentials in each slab's middle, and followed to the interface along any field there.", "check_against_measurements": {"summary": "The valence offsets were compared with published measurements on 103 pairs, whatever face was measured, and the conduction offsets on 40, many of them derived from measured gaps. They were 0.91 and 0.93 eV off (root mean square). Half of the valence offsets were within 0.38 eV, but 19 missed by over 1 eV, and the worst by 3.9 eV. Sorted afterwards, those with a face that is said to be made neutral by a partly filled plane, or with a warning of a field, did no better than predicting no change, and those with a gap of over 6 eV were about 1.2 eV off. The work and the dipole are unchecked. About a fifth of the library was added after this comparison: most of its magnets, ordered alloys and semimetals, every crystal of over 24 atoms, and those with Pr, Nd or a noble gas.", "properties": {"valence offset": {"bar": "missed, with a mean error in a change of 0.92 eV, against a bar of 0.35 and 1.76 for predicting no change", "least_change_taken_as_resolved": "0.95 eV"}, "conduction offset": {"bar": "missed, with a mean error in a change of 0.70 eV, against a bar of 0.35 and 1.42 for predicting no change", "least_change_taken_as_resolved": "0.95 eV"}}}, "known_limit": "Our DFT code often warns that a k-mesh, which is shifted off Γ, lacks the crystal's symmetry. For 107 bulk crystals with that warning, the HSE06 gaps were within 0.1 eV of VASP's. Its effect on the slabs is untested.", "warnings": ["Nothing tests how far the two crystals would react in time, or whether this interface could be grown. Other faces, endings or oxygen contents can give very different values."], "caution": "Some of these results are doubtful; see the notes after them.", "substrate": {"formula": "BaO2", "space_group": "I4/mmm", "lattice_lengths_A": [3.79, 3.79, 6.813], "face": "(001)", "cells_in_the_ending": 1, "outer_planes_before_relaxing": "O, Ba at 0.7 Å, O at 1.5 Å", "on_the_relaxed_bare_face": "each element's outermost atom lies at a depth of 0.0 Å for O and 0.8 Å for Ba", "hse06_gap_eV": 3.86, "r2scan_rvv10_gap_without_spin_orbit_coupling_eV": 2.68, "spin_orbit_coupling_included": true, "bare_ionisation_energy_eV": 5.54, "bare_electron_affinity_eV": 1.68}, "film": {"formula": "CuCl", "space_group": "F-43m", "lattice_lengths_A": [5.329, 5.329, 5.329], "face": "(100)", "cells_in_the_ending": 2, "outer_planes_before_relaxing": "Cu, Cl₂ at 1.3 Å, Cu₂ at 2.7 Å", "on_the_relaxed_bare_face": "each element's outermost atom lies at a depth of 0.0 Å for Cl and 0.1 Å for Cu", "note": "The lattice lengths are the unstrained crystal's, and the bare levels the strained film's.", "hse06_gap_eV": 2.36, "r2scan_rvv10_gap_without_spin_orbit_coupling_eV": 0.94, "spin_orbit_coupling_included": true, "bare_ionisation_energy_eV": 5.85, "bare_electron_affinity_eV": 3.49}, "fit": "2 cells of CuCl(100) on 2 of BaO₂(001), with [001] along [110], in 28.7 Å² and 72 atoms; the film is strained by +0.6% and +0.6% in the plane and −0.9% along its normal", "values": {"valence_offset_eV": 0.94, "conduction_offset_eV": -0.55, "work_of_separation_J_per_m2": 0.5, "shortest_distance_across_A": 2.09, "interface_dipole_eV": 1.25, "alignment": "straddling (type I), with the lower conduction edge in CuCl and the higher valence edge in CuCl"}, "standard_errors": {}, "definitions": {"valence_offset_eV": "The film's valence edge less the substrate's.", "conduction_offset_eV": "The film's conduction edge less the substrate's.", "work_of_separation_J_per_m2": "The energy to part the interface into two relaxed slabs, with the film still strained.", "shortest_distance_across_A": "The shortest distance between an atom of the substrate and one of the film.", "interface_dipole_eV": "How far joining raises the film's levels against the substrate's, from where a common vacuum level puts them."}, "search": ["the learned potential PET-MAD, with D3's dispersion, relaxed 32 placings of 2 pairs of endings, and has a work of separation of 0.50 J/m² for this one", "BaO₂ ends, before relaxing and in one cell of its face, in O, Ba at 0.7 Å, O at 1.5 Å", "CuCl(100) is made neutral by a partly filled outer plane, and ends, before relaxing and in 2 cells of its face, in Cu, Cl₂ at 1.3 Å, Cu₂ at 2.7 Å"], "other_endings": ["in the same DFT with CuCl ending in Cl, Cu₂ at 1.3 Å, Cl₂ at 2.7 Å, which ranks 0.45 J/m² behind: valence offset −0.68 eV, conduction offset −2.17 eV, dipole +0.32 eV and work of separation 0.21 J/m², with a bare ionisation energy of 6.55 eV for CuCl and Cl–O nearest across (its joined cell's furthest atom, of Cu, moved 0.94 Å)"], "bonding": "shortest distance across 2.09 Å (Cu–O, the film's atom first); contacts within 1.17 times their covalent radii and 0.7 Å of both atoms' shortest: Cu–O 3.5 per nm² at 2.09 Å, Cl–Ba 7.0 per nm² at 3.20–3.21 Å", "structure": {"cell_A": [[3.79, 3.79, 0.0], [-3.79, 3.79, 0.0], [0.0, 0.0, 56.0]], "symbols": "O Ba O O Ba O O Ba O O Ba O O Ba O O Ba O O Ba O O Ba O O Ba O O Ba O O Ba O O Ba O Cu Cl Cl Cu Cu Cl Cl Cu Cu Cl Cl Cu Cu Cl Cl Cu Cu Cl Cl Cu Cu Cl Cl Cu Cu Cl Cl Cu Cu Cl Cl Cu Cu Cl Cl Cu", "substrate_atoms": 36, "positions_from_the_learned_potential_A": [[-0.0, 7.57, 6.91], [-1.9, 5.67, 7.67], [-0.01, 7.57, 8.4], [1.89, 1.9, 10.3], [-0.0, 7.57, 11.05], [1.9, 1.9, 11.78], [3.79, 3.79, 13.7], [1.9, 1.9, 14.44], [0.0, 0.0, 15.19], [1.9, 1.9, 17.11], [0.0, 0.0, 17.85], [1.9, 1.9, 18.6], [3.79, 3.79, 20.51], [-1.9, 5.68, 21.25], [3.78, 3.79, 21.99], [-1.9, 5.67, 23.84], [3.74, 3.81, 24.62], [-1.89, 5.63, 25.32], [-0.0, 3.78, 6.91], [1.89, 5.67, 7.67], [-0.01, 3.78, 8.4], [1.89, 5.69, 10.3], [-0.0, 3.78, 11.05], [-1.9, 1.9, 11.78], [-0.0, 3.79, 13.7], [-1.9, 1.9, 14.44], [0.0, 3.79, 15.19], [1.9, 5.69, 17.11], [0.0, 3.79, 17.85], [-1.9, 1.9, 18.6], [-0.0, 3.79, 20.51], [-1.9, 1.9, 21.24], [0.01, 3.79, 21.99], [-1.91, 2.03, 24.06], [0.04, 3.8, 24.64], [1.93, 5.56, 25.56], [-0.03, 5.7, 48.91], [-0.04, 0.24, 49.09], [-0.04, 3.58, 48.88], [2.02, 3.39, 47.72], [-2.1, 3.41, 47.71], [1.87, 5.43, 46.28], [-1.96, 5.43, 46.27], [-0.04, 5.48, 45.02], [-0.04, 1.69, 44.95], [-0.05, 7.37, 43.66], [-0.05, 3.58, 43.66], [1.84, 3.58, 42.34], [-1.95, 3.58, 42.34], [1.84, 5.47, 41.02], [-1.95, 5.47, 41.02], [-0.05, 5.47, 39.7], [-0.05, 1.68, 39.7], [-0.05, 7.37, 38.38], [-0.05, 3.58, 38.38], [1.84, 3.58, 37.06], [-1.95, 3.58, 37.06], [1.84, 5.47, 35.74], [-1.95, 5.47, 35.74], [-0.05, 5.47, 34.42], [-0.05, 1.68, 34.42], [-0.05, 7.37, 33.1], [-0.05, 3.58, 33.1], [1.84, 3.23, 31.82], [-1.95, 3.86, 31.79], [1.84, 5.45, 30.74], [-1.95, 5.46, 30.24], [0.33, 5.64, 29.08], [-0.48, 1.84, 29.05], [3.59, 3.68, 27.84], [0.06, 3.68, 27.85], [-1.97, 2.9, 27.21]], "relaxed_positions_A": [[-0.0, 7.57, 6.91], [-1.9, 5.67, 7.67], [-0.01, 7.57, 8.4], [1.89, 1.9, 10.3], [-0.0, 7.57, 11.05], [1.9, 1.9, 11.78], [3.79, 3.79, 13.7], [1.9, 1.9, 14.44], [0.0, 0.0, 15.19], [1.9, 1.9, 17.11], [0.0, 0.0, 17.85], [1.9, 1.9, 18.6], [3.79, 3.79, 20.51], [-1.9, 5.68, 21.26], [3.77, 3.8, 21.99], [-1.9, 5.68, 23.86], [3.74, 3.84, 24.64], [-1.9, 5.65, 25.35], [-0.0, 3.78, 6.91], [1.89, 5.67, 7.67], [-0.01, 3.78, 8.4], [1.89, 5.69, 10.3], [-0.0, 3.78, 11.05], [-1.9, 1.9, 11.78], [0.0, 3.79, 13.7], [-1.9, 1.9, 14.44], [0.0, 3.79, 15.19], [1.9, 5.69, 17.11], [0.0, 3.79, 17.85], [-1.9, 1.9, 18.6], [0.0, 3.79, 20.51], [-1.9, 1.91, 21.25], [0.01, 3.8, 21.99], [-1.91, 2.03, 24.03], [0.03, 3.83, 24.65], [1.9, 5.65, 25.54], [-0.03, 5.63, 48.91], [-0.04, 0.16, 49.1], [-0.04, 3.51, 48.89], [2.02, 3.32, 47.72], [-2.1, 3.34, 47.72], [1.87, 5.36, 46.28], [-1.96, 5.36, 46.28], [-0.04, 5.4, 45.02], [-0.05, 1.62, 44.96], [-0.05, 7.29, 43.66], [-0.05, 3.5, 43.66], [1.84, 3.5, 42.34], [-1.95, 3.5, 42.34], [1.84, 5.4, 41.02], [-1.95, 5.4, 41.02], [-0.05, 5.4, 39.7], [-0.05, 1.61, 39.7], [-0.05, 7.29, 38.38], [-0.05, 3.5, 38.38], [1.84, 3.5, 37.06], [-1.95, 3.5, 37.06], [1.84, 5.4, 35.74], [-1.95, 5.4, 35.74], [-0.05, 5.4, 34.42], [-0.05, 1.61, 34.42], [-0.05, 7.29, 33.1], [-0.05, 3.5, 33.1], [1.84, 3.16, 31.82], [-1.95, 3.85, 31.83], [1.84, 5.38, 30.74], [-1.95, 5.39, 30.22], [0.33, 5.57, 29.08], [-0.44, 1.77, 29.08], [3.57, 3.61, 27.83], [0.12, 3.61, 27.84], [-1.95, 2.93, 27.33]], "largest_force_eV_per_A": 0.03}, "notes_on_the_results": {"warnings": ["CuCl's bare levels, and so the dipole, are those of its partly filled plane, and may be far from a real surface's. So may the line-up, where the crystals hardly bond.", "Alone, the slab of CuCl has rearranged, moving an atom of Cu by 1.4 Å. Its bare levels are that slab's, and the work is measured against it."]}, "run_times": ["structure search with the learned potential PET-MAD and D3 (72 atoms): 174 s on 16 vCPUs (AMD EPYC).", "r²SCAN+rVV10 potentials and edges of a bulk crystal in our DFT code, 2 runs (2 to 3 atoms): 4 s each on 16 vCPUs (AMD EPYC, Intel Xeon).", "HSE06 band edges of a bulk crystal in our DFT code, 2 runs (2 to 3 atoms): 5 to 8 s each on 16 vCPUs (AMD EPYC).", "r²SCAN+rVV10 relaxation of a slab in our DFT code, 5 runs (36 to 72 atoms): 27 to 413 s each on 16 vCPUs (AMD EPYC, Intel Xeon).", "r²SCAN+rVV10 single point of a slab in our DFT code, 5 runs (36 to 72 atoms): 11 to 152 s each on 16 vCPUs (AMD EPYC, Intel Xeon)."]}